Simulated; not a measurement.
{"reaction": "B(CH3)3 + Si(CH3)3(N(CH3)2) → B(CH3)2(N(CH3)2) + Si(CH3)4", "what": "Exchange of ligands in the gas: CH3 on B changes places with N(CH3)2 on the Si of Si(CH3)3(N(CH3)2).", "about": "One reaction of two uncharged molecules in the gas. The first is a precursor for atomic layer or chemical vapour deposition, a fragment of one or the product of its earlier exchanges, and the other a co-reactant, etchant, by-product or radical that it may meet. Such reactions run where doses overlap, and are only analogues of those on a surface. The reaction was listed by rule, so the same pair may react faster in another way, and its molecules may never have been made. Each is taken as a monomer, though some, such as BH3 and many of Al's, dimerise. Formulas show which atoms are joined, and no multiple bonds.", "method": {"program": "PySCF 2.15.1, in Gaussian basis sets with density fitting. Elements beyond Kr have scalar-relativistic core potentials, and lighter ones no relativity.", "search": "The learned potential OrbMol-v2 searched each molecule's shapes, conformers and spins. It sought the path from random guesses with the bonds half made, and by drawing the free molecules together, and followed each saddle down on both sides. Isomers of one complex are taken to interconvert freely.", "structures": "The lowest few forms of each molecule and the lowest path's saddles were relaxed in ωB97X-D3(BJ), in def2-TZVP with def2-SVP on C and H. So were that path's intermediates, and the reactants' complex and the deepest one where the potential binds them by over 34 kJ/mol, in one whole spin. That functional also gave the harmonic vibrations (by finite differences), the dipoles, the Mayer bond orders and the Hirshfeld charges, whose free atoms are spherical, spin-restricted Hartree–Fock ones.", "energies": "Single points on those structures in def2-TZVPD, with no counterpoise correction. ωB97M-V is the main method, and each molecule has the spin that is lowest in it. Open shells are unrestricted, and so is a singlet saddle, pair's complex or molecule with a partly filled d shell, where ωB97X-D3(BJ) finds that lower. Those states were tested for stability only in that functional, from which the others start. The d⁰ molecules of Cr, Ru and Os were tested too, unless a doubt says otherwise, but are taken as open shells only where all four functionals prefer that by 8 kJ/mol or more, since exact exchange favours it. Other singlet molecules are restricted and untested. r²SCAN has no exact exchange, and usually puts barriers too low. Spin–orbit coupling is left out, but for the levels of free O, OH and halogen atoms, which are from separate first-order PBE0 runs in our DFT code.", "CCSD(T)": "On restricted Hartree–Fock orbitals with a frozen core, in def2-TZVPP, plus MP2's change on going to def2-QZVPP. It isn't extrapolated to a complete basis. Transition metals' outer s and p shells, and the d shells of Ga to Br and In to I, are correlated in these valence bases with no counterpoise correction, which overbinds their saddles and complexes (by up to 26 kJ/mol, or 39%, in a few tests in MP2).", "thermal_terms": "Ideal gases at 1 bar, of rigid rotors with unscaled harmonic vibrations, each in one conformer. The entropy of modes under about 100 cm⁻¹ is damped by Grimme's formula. All the methods share these terms.", "rates": "Transition-state theory from the free reactants over each saddle, with Eckart's tunnelling. That is in series with their meeting, as hard spheres 5 Å across, and with the products' parting, by detailed balance with such a meeting (or for a single product, with its falling apart at kT/h). They're forward rates, in the limit of high pressure, with any complex in a steady state. An error of 10 kJ/mol changes one eightfold at 300 °C. The shared entropies' error can be tenfold too, and isn't in the spread."}, "known_errors": ["Against measurements on small molecules, ωB97M-V missed three of our five marks. Its reaction enthalpies are off by 7 kJ/mol on average (8%) in 27 cases with no transition metal, which passed, and by 20 (24%) in 14 with one, which missed. Its 16 rates of abstraction are off threefold on average, which passed. Its 12 other rates are off twentyfold, and their changes between like cases by 106%, which missed. The worst are its only two of transition metals: Ti(NMe2)4 with NH3 is ten million times too slow, for no known reason, and Fe(CO)4 with H2, which changes spin, 20,000 times too fast. Its 20 activation energies are off by 7 kJ/mol (42%), which missed. In that order CCSD(T), which lacks that Ti case, is off by 6%, 16%, elevenfold, eightfold and 21%. Four more cases have no calculated rate. Nearly all the rates are of silanes and germanes, and none is of Mo, W, Ru, Rh or Ir, nor of an exchange between centres, a silylation, an addition to an oxo or a transfer of O.", "In 47 random cases with a rate, most of them small, a separate search from other random starts gave one over ten times higher in 1 (2%), by 300,000 times, and over ten times lower in 2.", "DFT refines only the potential's lowest saddle for a stage, unless that fails. "], "molecules": {"B(CH3)3": {"spin": "singlet", "reacting_bonds": ["B–C 1.58 Å, order 1.19"], "charges_e": ["B +0.20"], "dipole_D": 0.02, "symmetry_number": 6}, "Si(CH3)3(N(CH3)2)": {"spin": "singlet", "reacting_bonds": ["Si–N 1.74 Å, order 1.07"], "charges_e": ["Si +0.41"], "dipole_D": 0.31, "symmetry_number": 1}, "B(CH3)2(N(CH3)2)": {"spin": "singlet", "reacting_bonds": ["B–N 1.41 Å, order 1.37"], "charges_e": ["B +0.17"], "dipole_D": 1.2, "symmetry_number": 1}, "Si(CH3)4": {"spin": "singlet", "reacting_bonds": ["Si–C 1.88 Å, order 1.12"], "charges_e": ["Si +0.39"], "dipole_D": 0.0, "symmetry_number": 12}}, "reaction_enthalpy_at_298_K_kJ_mol": {"ωB97M-V": -72.2, "PW6B95-D3(BJ)": -76.4, "PBE0-D3(BJ)": -74.9, "r²SCAN-D4": -72.9, "CCSD(T)": -76.1, "range": "4.2 kJ/mol, 6% of their mean size", "signs": "agree"}, "of_which_zero_point_kJ_mol": 6.8, "reaction_entropy_at_298_K_J_mol_K": -24.2, "ωB97M-V_reaction_free_energy_at_1_bar_kJ_mol": {"100 °C": -64.0, "200 °C": -62.8, "300 °C": -61.7, "400 °C": -60.8}, "paths": [{"whole_spin": "singlet", "tries": 128, "path": "The lowest found. A lower one may exist.", "stages": [{"saddle_between": "the reactants' complex and the products' complex, by descents on the potential, whose saddle is like this one", "imaginary_mode_cm-1": "307i", "enthalpy_over_the_free_reactants_at_298_K_kJ_mol": {"ωB97M-V": 134.2, "PW6B95-D3(BJ)": 131.5, "PBE0-D3(BJ)": 135.5, "r²SCAN-D4": 138.9, "range": "7.4 kJ/mol, 5% of their mean size", "signs": "agree"}, "of_which_zero_point_kJ_mol": 17.3, "entropy_at_298_K_J_mol_K": -231.3, "parting": ["B–C 2.11 Å, order 0.37", "Si–N 2.18 Å, order 0.41"], "forming": ["B–N 1.53 Å, order 0.87", "Si–C 2.09 Å, order 0.76"], "other_bonds_between_the_two": ["B–Si 2.56 Å, order 0.15"], "charge_on_the_first_reactants_atoms_e": -0.07, "structure_Å": "C 0.00 0.00 0.00; H -0.33 0.92 0.50; H 0.11 -0.73 0.82; H -0.83 -0.40 -0.60; B 0.48 1.18 -1.68; C -0.70 2.25 -1.59; H -0.77 2.81 -0.65; H -1.69 1.79 -1.78; H -0.55 2.98 -2.40; C 0.42 0.21 -2.95; H 1.20 -0.56 -3.03; H 0.49 0.83 -3.87; H -0.56 -0.30 -3.00; C 1.92 2.56 -0.12; H 1.30 2.23 0.72; H 1.56 3.55 -0.46; H 2.96 2.68 0.23; N 1.88 1.57 -1.21; C 2.72 2.05 -2.31; H 3.74 2.26 -1.95; H 2.78 1.30 -3.10; H 2.30 2.98 -2.74; Si 2.00 -0.46 -0.44; C 3.56 -0.68 -1.51; H 4.08 -1.55 -1.08; H 3.37 -0.92 -2.57; H 4.26 0.17 -1.46; C 2.73 -0.15 1.27; H 2.00 0.15 2.04; H 3.20 -1.09 1.61; H 3.53 0.61 1.24; C 1.44 -2.30 -0.58; H 2.29 -2.97 -0.73; H 0.89 -2.65 0.31; H 0.76 -2.43 -1.44"}], "lowest_complexes_found": [{"what": "the reactants' complex", "enthalpy_over_the_free_reactants_at_298_K_kJ_mol": {"ωB97M-V": -43.6, "PW6B95-D3(BJ)": -39.6, "PBE0-D3(BJ)": -37.9, "r²SCAN-D4": -34.7, "range": "8.9 kJ/mol, 23% of their mean size", "signs": "agree"}, "entropy_at_298_K_J_mol_K": -233.4, "parting": ["B–C 1.63 Å, order 1.20", "Si–N 1.83 Å, order 0.82"], "forming": ["B–N 1.75 Å, order 0.56", "Si–C 3.25 Å, order 0.03"], "charge_on_the_first_reactants_atoms_e": -0.37}]}], "rates": {"°C": [100, 200, 300, 400], "log10_rate_constant_cm3_per_molecule_and_s": {"ωB97M-V": [-37.1, -32.9, -30.0, -28.0], "PW6B95-D3(BJ)": [-36.8, -32.6, -29.8, -27.8], "PBE0-D3(BJ)": [-37.3, -33.0, -30.1, -28.1], "r²SCAN-D4": [-37.8, -33.4, -30.5, -28.4], "range": [1.0, 0.8, 0.7, 0.6]}, "ωB97M-V_log10_chance_per_collision": [-27.7, -23.5, -20.7, -18.7], "ωB97M-V_limited_at_300_°C_by": "a saddle", "ωB97M-V_tunnelling_factor_at_the_highest_saddle": [1.1, 1.0, 1.0, 1.0]}, "run_times": ["search over shapes, conformers and spins, with the learned potential OrbMol-v2, 4 runs (13 to 22 atoms): 24 to 74 s each on 4 vCPUs (AMD EPYC).", "ωB97X-D3(BJ) relaxations and vibrations, and single points in four functionals, in PySCF (13 atoms): 238 s on 4 vCPUs (AMD EPYC).", "ωB97X-D3(BJ) relaxations and vibrations, and single points in four functionals, in PySCF, 3 runs (17 to 22 atoms): 282 to 660 s each on 8 vCPUs (AMD EPYC, Intel Xeon).", "search for a reaction's path, with the learned potential OrbMol-v2, 2 runs (35 atoms): 1,981 to 2,518 s each on 16 vCPUs (AMD EPYC).", "ωB97X-D3(BJ) saddle search and vibrations, and single points in four functionals, in PySCF (35 atoms): 2,881 s on 16 vCPUs (AMD EPYC).", "ωB97X-D3(BJ) relaxation of a complex, its vibrations, and single points in four functionals, in PySCF (35 atoms): 2,231 s on 16 vCPUs (AMD EPYC).", "CCSD(T) in a triple-zeta basis, and MP2 in that and a quadruple-zeta one, in PySCF (13 atoms): 343 s on 8 vCPUs (AMD EPYC).", "CCSD(T) in a triple-zeta basis, and MP2 in that and a quadruple-zeta one, in PySCF (22 atoms): 2,165 s on 32 vCPUs (AMD EPYC).", "CCSD(T) in a triple-zeta basis, and MP2 in that and a quadruple-zeta one, in PySCF, 2 runs (17 to 18 atoms): 1,135 to 1,765 s each on 16 vCPUs (AMD EPYC, Intel Xeon)."]}